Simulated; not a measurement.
{"material": "Pnma Sr₂Sn(001) on P4₂/mnm MnO₂(101)", "family": "junctions of semiconductors and insulators", "design": {"substrate": "MnO2", "film": "Sr2Sn", "fit": 1}, "method": "One abrupt interface between two stoichiometric slabs in vacuum, at 0 K, with the film strained to the substrate. Indices are on the axes of each space group's standard setting. Each crystal was relaxed beforehand in r²SCAN+rVV10 in VASP. The learned potential PET-MAD ranked its faces and endings, and with D3 chose the arrangement, and but for magnetic metals and some other magnets set the film's thinning and inner displacements and each slab's far face, which DFT holds as they are. r²SCAN+rVV10 in our DFT code (PAW, 480 eV, dipole correction) relaxed up to 6 Å on each side of the interface, and the same atoms of each slab alone, for up to three pairs of endings. The values are those of the pair with the highest work of separation less the cost of its two cuts, which is the potential's less what the bare slabs gain in DFT. Band edges are those of the unstrained bulk crystals in HSE06, plus any spin–orbit shift from r²SCAN in VASP, lined up by the atoms' potentials in each slab's middle, and followed to the interface along any field there.", "check_against_measurements": {"summary": "The valence offsets were compared with published measurements on 103 pairs, whatever face was measured, and the conduction offsets on 40, many of them derived from measured gaps. They were 0.91 and 0.93 eV off (root mean square). Half of the valence offsets were within 0.38 eV, but 19 missed by over 1 eV, and the worst by 3.9 eV. Sorted afterwards, those with a face that is said to be made neutral by a partly filled plane, or with a warning of a field, did no better than predicting no change, and those with a gap of over 6 eV were about 1.2 eV off. The work and the dipole are unchecked. About a fifth of the library was added after this comparison: most of its magnets, ordered alloys and semimetals, every crystal of over 24 atoms, and those with Pr, Nd or a noble gas.", "properties": {"valence offset": {"bar": "missed, with a mean error in a change of 0.92 eV, against a bar of 0.35 and 1.76 for predicting no change", "least_change_taken_as_resolved": "0.95 eV"}, "conduction offset": {"bar": "missed, with a mean error in a change of 0.70 eV, against a bar of 0.35 and 1.42 for predicting no change", "least_change_taken_as_resolved": "0.95 eV"}}}, "warnings": ["HSE06 can miss a magnet's gap by over 1 eV. It makes those of iron(III)'s and chromium(III)'s oxides too wide, and those of manganese(II)'s compounds too narrow.", "Nothing tests how far the two crystals would react in time, or whether this interface could be grown. Other faces, endings or oxygen contents can give very different values."], "caution": "Some of these results are doubtful; see the notes after them.", "substrate": {"formula": "MnO2", "space_group": "P4_2/mnm", "lattice_lengths_A": [4.381, 4.381, 2.862], "face": "(101)", "cells_in_the_ending": 1, "outer_planes_before_relaxing": "O₂, Mn₂ at 0.7 Å, O₂ at 1.5 Å, O₂ at 2.4 Å", "on_the_relaxed_bare_face": "each element's outermost atom lies at a depth of 0.0 Å for O and 0.8 Å for Mn", "space_group_note": "The group is that without the spins. The cell was relaxed in a magnetic order of lower symmetry.", "hse06_gap_eV": 1.77, "r2scan_rvv10_gap_without_spin_orbit_coupling_eV": 0.38, "spin_orbit_coupling_included": false, "bare_ionisation_energy_eV": 7.89, "bare_electron_affinity_eV": 6.12}, "film": {"formula": "Sr2Sn", "space_group": "Pnma", "lattice_lengths_A": [8.388, 5.35, 10.078], "face": "(001)", "cells_in_the_ending": 1, "outer_planes_before_relaxing": "Sr, Sn at 0.7 Å, Sr at 1.1 Å, Sr at 2.6 Å", "on_the_relaxed_bare_face": "each element's outermost atom lies at a depth of 0.0 Å for Sr and 0.6 Å for Sn", "note": "The lattice lengths are the unstrained crystal's, and the bare levels the strained film's.", "hse06_gap_eV": 0.53, "r2scan_rvv10_gap_without_spin_orbit_coupling_eV": 0.47, "spin_orbit_coupling_included": true, "bare_ionisation_energy_eV": 2.75, "bare_electron_affinity_eV": 2.22}, "fit": "1 cell of Sr₂Sn(001) on 2 of MnO₂(101), with [010] along [10-1], in 45.8 Å² and 138 atoms; the film is strained by +4.5% and −2.2% in the plane and −0.2% along its normal", "values": {"valence_offset_eV": 1.66, "conduction_offset_eV": 0.42, "work_of_separation_J_per_m2": 3.16, "shortest_distance_across_A": 2.13, "interface_dipole_eV": -3.48, "alignment": "staggered (type II), with the lower conduction edge in MnO₂ and the higher valence edge in Sr₂Sn"}, "standard_errors": {"valence_offset_eV": 0.2, "conduction_offset_eV": 0.2, "interface_dipole_eV": 0.2}, "definitions": {"valence_offset_eV": "The film's valence edge less the substrate's.", "conduction_offset_eV": "The film's conduction edge less the substrate's.", "work_of_separation_J_per_m2": "The energy to part the interface into two relaxed slabs, with the film still strained.", "shortest_distance_across_A": "The shortest distance between an atom of the substrate and one of the film.", "interface_dipole_eV": "How far joining raises the film's levels against the substrate's, from where a common vacuum level puts them.", "standard_errors": "Rough allowances for tied endings, a field in a slab, charge in r²SCAN's bands or a semimetal's gap on the k-mesh. They aren't statistical, and leave out the method's own error."}, "search": ["the learned potential PET-MAD, with D3's dispersion, relaxed 32 placings, and has a work of separation of 2.36 J/m² for this one", "MnO₂ ends, before relaxing and in one cell of its face, in O₂, Mn₂ at 0.7 Å, O₂ at 1.5 Å, O₂ at 2.4 Å", "Sr₂Sn ends, before relaxing and in one cell of its face, in Sr, Sn at 0.7 Å, Sr at 1.1 Å, Sr at 2.6 Å", "the potential has no spin, and was given Ge in place of Mn"], "other_endings": [], "bonding": "shortest distance across 2.13 Å (Sn–O, the film's atom first); contacts within 1.17 times their covalent radii and 0.7 Å of both atoms' shortest: Sn–O 4.4 per nm² at 2.13–2.16 Å, Sr–O 17.4 per nm² at 2.31–2.90 Å", "magnetism": ["bulk MnO₂ is antiferromagnetic, with 2.7 µB on Mn, which came lowest from 7 collinear starts in VASP's r²SCAN before it was relaxed, by 5 meV for each magnetic atom; longer and non-collinear orders weren't tried, and the real crystal's may differ", "in our DFT code's spheres, which differ from VASP's, its magnetic atoms nearest the interface have 2.8 to 3.1 µB on Mn, against 2.2 µB on Mn at the bare face; inside the slab they have 2.4 µB on Mn", "MnO₂'s cells are counted as magnetic ones, and its slab's moments needn't cancel", "with spins started as in the bulk, the joined cell has −0.1 µB, and its parts 0.0"], "moments_of_the_structures_atoms_bohr_magnetons": [-0.03, 0.03, 2.21, -2.21, -0.1, 0.1, -0.01, 0.01, 2.4, -2.39, -0.03, 0.03, -0.06, 0.06, 2.39, -2.39, -0.05, 0.05, -0.04, 0.04, 2.4, -2.4, -0.05, 0.05, -0.05, 0.05, 2.4, -2.4, -0.05, 0.05, -0.05, 0.05, 2.4, -2.4, -0.05, 0.05, -0.05, 0.05, 2.39, -2.39, -0.04, 0.04, -0.03, 0.06, 2.31, -2.3, -0.11, 0.09, 0.01, -0.0, 2.9, -2.8, -0.02, 0.0, -0.03, 0.03, 2.21, -2.21, -0.1, 0.1, -0.01, 0.01, 2.4, -2.39, -0.03, 0.03, -0.06, 0.06, 2.39, -2.39, -0.05, 0.05, -0.04, 0.04, 2.4, -2.4, -0.05, 0.05, -0.05, 0.05, 2.39, -2.4, -0.05, 0.05, -0.05, 0.05, 2.4, -2.4, -0.05, 0.05, -0.05, 0.05, 2.4, -2.38, -0.04, 0.05, -0.04, 0.04, 2.36, -2.34, -0.04, 0.09, -0.08, -0.01, 3.11, -2.99, -0.03, -0.01, -0.0, -0.0, -0.0, -0.0, -0.0, -0.0, -0.0, -0.0, -0.0, -0.0, -0.0, -0.0, -0.0, -0.0, -0.0, -0.0, -0.0, -0.0, -0.0, -0.0, -0.01, -0.0, -0.03, -0.0, -0.01, -0.01, -0.0, -0.0, -0.02, -0.0], "structure": {"cell_A": [[0.0, 5.233, 0.0], [-8.762, 0.0, 0.0], [0.0, 0.0, 60.48]], "symbols": "O O Mn Mn O O O O Mn Mn O O O O Mn Mn O O O O Mn Mn O O O O Mn Mn O O O O Mn Mn O O O O Mn Mn O O O O Mn Mn O O O O Mn Mn O O O O Mn Mn O O O O Mn Mn O O O O Mn Mn O O O O Mn Mn O O O O Mn Mn O O O O Mn Mn O O O O Mn Mn O O O O Mn Mn O O O O Mn Mn O O Sr Sn Sr Sr Sn Sr Sr Sn Sr Sr Sn Sr Sr Sn Sr Sr Sn Sr Sr Sn Sr Sr Sn Sr Sr Sn Sr Sr Sn Sr", "substrate_atoms": 108, "positions_from_the_learned_potential_A": [[-1.44, 0.72, 7.58], [-0.75, 3.34, 7.58], [-4.7, 1.87, 8.44], [-1.88, 4.49, 8.44], [-2.99, 3.19, 9.11], [-3.58, 0.57, 9.11], [-1.3, 4.58, 10.16], [-0.89, 1.97, 10.16], [-4.34, 0.49, 10.84], [-2.23, 3.1, 10.84], [-3.06, 1.61, 11.59], [-3.51, 4.23, 11.59], [-1.34, 3.03, 12.52], [-0.85, 0.42, 12.52], [-4.38, 4.16, 13.26], [-2.19, 1.54, 13.26], [-3.05, 0.04, 13.99], [-3.52, 2.66, 13.99], [-1.33, 1.48, 14.93], [-0.86, 4.1, 14.93], [-4.38, 2.6, 15.66], [-2.19, 5.21, 15.66], [-3.05, 3.71, 16.39], [-3.52, 1.1, 16.39], [-1.33, 5.15, 17.32], [-0.86, 2.53, 17.32], [-4.38, 1.03, 18.05], [-2.19, 3.65, 18.05], [-3.05, 2.15, 18.78], [-3.52, 4.76, 18.78], [-1.33, 3.58, 19.72], [-0.86, 0.96, 19.72], [-4.38, 4.7, 20.45], [-2.19, 2.08, 20.45], [-3.05, 0.58, 21.18], [-3.52, 3.2, 21.18], [-1.33, 2.02, 22.12], [-0.86, 4.63, 22.12], [-4.38, 3.13, 22.85], [-2.19, 0.52, 22.85], [-3.05, 4.26, 23.6], [-3.51, 1.66, 23.61], [-1.32, 0.43, 24.52], [-0.86, 3.06, 24.54], [-4.37, 1.6, 25.23], [-2.19, 4.16, 25.25], [-3.1, 2.74, 26.08], [-3.5, 0.09, 25.96], [-1.38, 4.17, 26.97], [-0.91, 1.54, 26.87], [-4.31, 5.22, 27.56], [-2.18, 2.61, 27.79], [-3.27, 1.21, 28.48], [-3.68, 3.9, 28.6], [-5.82, 0.72, 7.58], [-5.14, 3.34, 7.58], [-0.32, 1.87, 8.44], [-6.26, 4.49, 8.44], [-7.37, 3.19, 9.11], [-7.96, 0.57, 9.11], [-5.68, 4.58, 10.16], [-5.27, 1.97, 10.16], [-8.72, 0.49, 10.84], [-6.61, 3.1, 10.84], [-7.44, 1.61, 11.59], [-7.89, 4.23, 11.59], [-5.72, 3.03, 12.52], [-5.23, 0.42, 12.52], [-0.0, 4.16, 13.26], [-6.57, 1.54, 13.26], [-7.43, 0.04, 13.99], [-7.9, 2.66, 13.99], [-5.71, 1.48, 14.93], [-5.24, 4.1, 14.93], [-0.0, 2.6, 15.66], [-6.57, 5.21, 15.66], [-7.43, 3.71, 16.39], [-7.9, 1.1, 16.39], [-5.71, 5.15, 17.32], [-5.24, 2.53, 17.32], [-0.0, 1.03, 18.05], [-6.57, 3.65, 18.05], [-7.43, 2.15, 18.78], [-7.9, 4.76, 18.78], [-5.71, 3.58, 19.72], [-5.24, 0.96, 19.72], [-0.0, 4.7, 20.45], [-6.57, 2.08, 20.45], [-7.43, 0.58, 21.18], [-7.9, 3.2, 21.18], [-5.71, 2.02, 22.12], [-5.24, 4.63, 22.12], [-0.0, 3.13, 22.85], [-6.57, 0.52, 22.85], [-7.45, 4.27, 23.63], [-7.89, 1.66, 23.62], [-5.71, 0.44, 24.52], [-5.25, 3.08, 24.55], [-0.02, 1.56, 25.25], [-6.59, 4.2, 25.28], [-7.46, 2.72, 26.08], [-7.87, 0.13, 26.08], [-5.75, 4.13, 27.06], [-5.27, 1.45, 26.83], [-0.09, 0.04, 27.7], [-6.52, 2.52, 27.68], [-6.18, 1.47, 29.11], [-7.75, 3.41, 28.7], [-2.04, 2.47, 52.9], [-3.94, 5.09, 52.24], [-7.32, 5.08, 52.26], [-4.96, 2.47, 50.56], [-8.34, 2.47, 50.32], [-1.95, 5.09, 49.53], [-6.35, 5.09, 48.08], [-3.91, 2.47, 47.42], [-0.45, 2.47, 47.04], [-3.08, 5.09, 45.57], [-8.39, 5.09, 45.19], [-5.94, 2.47, 44.54], [-1.56, 2.47, 43.05], [-4.0, 5.09, 42.39], [-7.46, 5.09, 42.01], [-4.83, 2.47, 40.55], [-8.29, 2.47, 40.16], [-1.97, 5.09, 39.51], [-6.35, 5.09, 38.02], [-3.91, 2.47, 37.37], [-0.45, 2.47, 36.98], [-3.08, 5.09, 35.52], [-8.39, 5.09, 35.14], [-5.94, 2.47, 34.48], [-1.38, 2.51, 33.22], [-4.29, 5.04, 32.58], [-7.12, 5.08, 30.52], [-4.44, 2.4, 30.38], [-0.35, 2.47, 29.96], [-2.16, 5.08, 30.08]], "relaxed_positions_A": [[-1.44, 0.72, 7.58], [-0.75, 3.34, 7.58], [-4.7, 1.87, 8.44], [-1.88, 4.49, 8.44], [-2.99, 3.19, 9.11], [-3.58, 0.57, 9.11], [-1.3, 4.58, 10.16], [-0.89, 1.97, 10.16], [-4.34, 0.49, 10.84], [-2.23, 3.1, 10.84], [-3.06, 1.61, 11.59], [-3.51, 4.23, 11.59], [-1.34, 3.03, 12.52], [-0.85, 0.42, 12.52], [-4.38, 4.16, 13.26], [-2.19, 1.54, 13.26], [-3.05, 0.04, 13.99], [-3.52, 2.66, 13.99], [-1.33, 1.48, 14.93], [-0.86, 4.1, 14.93], [-4.38, 2.6, 15.66], [-2.19, 5.21, 15.66], [-3.05, 3.71, 16.39], [-3.52, 1.1, 16.39], [-1.33, 5.15, 17.32], [-0.86, 2.53, 17.32], [-4.38, 1.03, 18.05], [-2.19, 3.65, 18.05], [-3.05, 2.15, 18.78], [-3.52, 4.76, 18.78], [-1.33, 3.58, 19.72], [-0.86, 0.96, 19.72], [-4.38, 4.7, 20.45], [-2.19, 2.08, 20.45], [-3.05, 0.58, 21.18], [-3.52, 3.2, 21.18], [-1.33, 2.02, 22.12], [-0.86, 4.63, 22.12], [-4.38, 3.13, 22.85], [-2.19, 0.52, 22.85], [-3.03, 4.24, 23.56], [-3.54, 1.62, 23.57], [-1.31, 0.44, 24.51], [-0.85, 3.07, 24.52], [-4.39, 1.57, 25.21], [-2.22, 4.2, 25.24], [-3.14, 2.7, 25.89], [-3.47, 0.11, 25.88], [-1.48, 4.06, 27.02], [-0.84, 1.51, 26.96], [-4.32, 5.12, 27.62], [-2.33, 2.5, 27.58], [-3.06, 1.02, 28.54], [-3.57, 3.61, 28.54], [-5.82, 0.72, 7.58], [-5.14, 3.34, 7.58], [-0.32, 1.87, 8.44], [-6.26, 4.49, 8.44], [-7.37, 3.19, 9.11], [-7.96, 0.57, 9.11], [-5.68, 4.58, 10.16], [-5.27, 1.97, 10.16], [-8.72, 0.49, 10.84], [-6.61, 3.1, 10.84], [-7.44, 1.61, 11.59], [-7.89, 4.23, 11.59], [-5.72, 3.03, 12.52], [-5.23, 0.42, 12.52], [0.0, 4.16, 13.26], [-6.57, 1.54, 13.26], [-7.43, 0.04, 13.99], [-7.9, 2.66, 13.99], [-5.71, 1.48, 14.93], [-5.24, 4.1, 14.93], [0.0, 2.6, 15.66], [-6.57, 5.21, 15.66], [-7.43, 3.71, 16.39], [-7.9, 1.1, 16.39], [-5.71, 5.15, 17.32], [-5.24, 2.53, 17.32], [0.0, 1.03, 18.05], [-6.57, 3.65, 18.05], [-7.43, 2.15, 18.78], [-7.9, 4.76, 18.78], [-5.71, 3.58, 19.72], [-5.24, 0.96, 19.72], [0.0, 4.7, 20.45], [-6.57, 2.08, 20.45], [-7.43, 0.58, 21.18], [-7.9, 3.2, 21.18], [-5.71, 2.02, 22.12], [-5.24, 4.63, 22.12], [0.0, 3.13, 22.85], [-6.57, 0.52, 22.85], [-7.42, 4.25, 23.58], [-7.91, 1.63, 23.57], [-5.7, 0.44, 24.5], [-5.26, 3.06, 24.5], [0.01, 1.58, 25.21], [-6.56, 4.2, 25.25], [-7.45, 2.71, 25.97], [-7.82, 0.12, 25.92], [-5.75, 4.16, 27.0], [-5.22, 1.46, 27.0], [-0.0, -0.06, 27.55], [-6.61, 2.48, 27.61], [-6.52, 1.9, 29.61], [-7.98, 3.67, 28.51], [-1.81, 2.19, 52.74], [-3.7, 4.8, 52.08], [-7.09, 4.8, 52.11], [-4.72, 2.18, 50.4], [-8.1, 2.18, 50.17], [-1.72, 4.8, 49.37], [-6.12, 4.8, 47.92], [-3.68, 2.19, 47.26], [-0.22, 2.19, 46.88], [-2.85, 4.8, 45.42], [-8.15, 4.8, 45.03], [-5.71, 2.18, 44.38], [-1.33, 2.19, 42.89], [-3.77, 4.8, 42.24], [-7.23, 4.8, 41.85], [-4.6, 2.19, 40.39], [-8.05, 2.18, 40.0], [-1.74, 4.8, 39.35], [-6.12, 4.8, 37.86], [-3.68, 2.19, 37.21], [-0.22, 2.19, 36.83], [-2.85, 4.8, 35.36], [-8.15, 4.8, 34.98], [-5.71, 2.18, 34.32], [-1.22, 2.2, 33.09], [-3.97, 4.75, 32.4], [-6.73, 4.71, 30.34], [-4.27, 2.13, 30.26], [0.09, 1.97, 29.58], [-1.93, 4.69, 29.82]], "largest_force_eV_per_A": 0.202}, "notes_on_the_results": {"warnings": ["In r²SCAN's narrower gaps the two crystals' bands overlap, so charge that passes between them may make the offsets too small.", "The joined cell has rearranged, moving an atom of O in MnO₂ by 1.7 Å and an atom of Sr in Sr₂Sn by 1.5 Å, and another search could end elsewhere.", "The crystals have begun to react or mix, and the values include that. These atoms have lost at least half of their shortest bonds to their own crystal, and are bonded to the other: 1 O of MnO₂ (from Mn to Sn).", "Relaxation hadn't settled in the joined cell (0.20 eV/Å)."]}, "run_times": ["structure search with the learned potential PET-MAD and D3 (138 atoms): 523 s on 16 vCPUs (AMD EPYC).", "r²SCAN+rVV10 potentials and edges of a bulk crystal in our DFT code, 2 runs (6 to 12 atoms): 5 to 7 s each on 16 vCPUs (AMD EPYC).", "HSE06 band edges of a bulk crystal in our DFT code, 2 runs (6 to 12 atoms): 12 to 15 s each on 16 vCPUs (AMD EPYC, Intel Xeon).", "r²SCAN+rVV10 relaxation of a slab in our DFT code, 5 runs (30 to 138 atoms): 49 to 4,016 s each on 16 vCPUs (AMD EPYC, Intel Xeon).", "r²SCAN+rVV10 single point of a slab in our DFT code (138 atoms): 596 s on 60 vCPUs (Intel Xeon).", "r²SCAN+rVV10 single point of a slab in our DFT code, 2 runs (30 to 108 atoms): 22 to 247 s each on 16 vCPUs (AMD EPYC, Intel Xeon)."]}